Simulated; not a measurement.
{"formula": "Ra5SiI5", "space_group": "C2/m", "property": "orbital make-up of the electronic states", "method": {"name": "r²SCAN+rVV10, with Löwdin's projections of the states", "program": "our DFT code", "known_error": "In our tests on 61 crystals, our DFT code and VASP agreed within 0.05 eV on a centre and 1 point on a share nine times in ten, but another choice of orbitals often changes a share by 10 to 60% of itself, and typically moves a centre by 0.1 eV, or by 0.3 for an early metal's d and 0.7 for a metal's p."}, "notes": ["Our DFT code projects the states on free atoms' orbitals, made orthogonal by Löwdin's method, and our own script averages over energy, so counts and shares are approximate.", "A shell's centre is the mean energy of the middle 80% of its filled states, over all its element's atoms, and its marks are the means around their 10% and 90% points. Its count includes its share of the bonds, so a formally empty shell has one too.", "Energies are from the Fermi level, and states are counted down to −17 eV. A shell may have gaps between its marks, so its centre is a mean and needn't be a level. Weight in a distant band can pull a mark far out, and the centre too.", "Densities of states are of both spins, and are converged to about 5%, except beside narrow peaks and in dips. Those at the Fermi level are averaged over about 0.1 eV, so beside a steep edge they take in its tail.", "The rest of the states lies in shells that aren't named, such as most elements' outer s, or in no orbital, as between the atoms. Most metals' empty p shells aren't projected on, so their neighbours' counts and shares take in part of that weight.", "The empty d shell of Ra is projected on for the shares, and not for the counts.", "The d shell of Ra is wide enough to take in part of the neighbours' states, so its weight at the Fermi level can be too high.", "These states are calculated without spin–orbit coupling, which would split I 5p.", "The remaining notes are on the crystal's structure and ground state.", "Nearly all the compounds of Ra from which the hull is built are copies of like elements' compounds, so a missing competing phase is likelier than usual."], "structure": {"cell": {"a": 16.034, "b": 7.118, "c": 10.158, "beta": 109.07}, "sites": [["Ra", "2a", 0, 0, 0], ["Ra", "4i", 0.3462, 0, 0.1513], ["Ra", "4i", 0.3484, 0, 0.6903], ["Si", "2b", 0, 0.5, 0], ["I", "2d", 0, 0.5, 0.5], ["I", "4i", 0.1624, 0, 0.8178], ["I", "4i", 0.177, 0, 0.3398]], "relaxed_in": "r²SCAN+rVV10", "starting_structure": "a guess, made by putting other elements into another crystal's structure, with its cell estimated from like compounds, by learned potentials and a fit to DFT's volumes"}, "values": {"filled_shells": {"Si 3p": {"electrons_per_atom": 4.4, "centre_eV": -1.3, "lower_mark_eV": -2.5, "upper_mark_eV": -1.1}, "I 5p": {"electrons_per_atom": 5.7, "centre_eV": -5.23, "lower_mark_eV": -5.8, "upper_mark_eV": -4.8}}, "states_at_the_fermi_level_per_eV_per_atom": 0.38, "mean_states_per_eV_per_atom_in_ranges_from_the_fermi_level": {"−1.5 to 0 eV": 0.38, "−0.3 to 0 eV": 0.27, "0 to 0.3 eV": 0.49, "0 to 1.5 eV": 0.77}, "shares_at_the_fermi_level_percent": {"Ra 6d": 88, "I 5p": 3, "Si 3p": 2, "the rest": 8}, "states_at_the_fermi_level_per_eV_per_atom_of_its_element": {"Ra 6d": 0.72, "Si 3p": 0.072, "I 5p": 0.024}}, "ground_state": {"method": "r²SCAN+rVV10", "program": "our DFT code", "energy_above_hull_meV_per_atom": 47, "magnetic_order": "none"}, "notes_on_the_results": {"notes": ["Within 1.5 eV of the Fermi level the density of states, per eV and atom and averaged over about 0.1 eV, is highest (1.65) at −1.30 eV. It stays above half of that from −1.38 to −1.18 eV. Unaveraged, it is under 0.002, as in a gap or a very light band, from about −0.79 to −0.44 eV.", "The remaining notes are on the crystal's structure and ground state.", "The ground state's Fermi level lies about 0.4 eV above a gap of about 0.3 eV, with 1 electron between them for every 11 atoms."]}, "run_times": {"this_property": ["Our DFT code, r²SCAN+rVV10 single point with density of states, 2 runs (11 atoms, 144 k-points, 700-point k-mesh for the density of states): 2.8 to 2.9 min each on 16 vCPUs (Intel Xeon).", "Of these, the runs added for the analysis of the shells (methods run: r²SCAN+rVV10) used 47 vCPU-minutes.", "Of these, the runs added for the analysis of the Fermi level (methods run: r²SCAN+rVV10) used 45 vCPU-minutes.", "A calculation may also rest on runs that weren't added for it."]}}